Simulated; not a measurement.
{"formula": "Sc2MnSn2", "space_group": "C2/m", "property": "orbital make-up of the electronic states", "method": {"name": "r²SCAN, with Löwdin's projections of the states", "program": "our DFT code", "known_error": "In our tests on 61 crystals, our DFT code and VASP agreed within 0.05 eV on a centre and 1 point on a share nine times in ten, but another choice of orbitals often changes a share by 10 to 60% of itself, and typically moves a centre by 0.1 eV, or by 0.3 for an early metal's d and 0.7 for a metal's p."}, "notes": ["Our DFT code projects the states on free atoms' orbitals, made orthogonal by Löwdin's method, and our own script averages over energy, so counts and shares are approximate.", "A shell's centre is the mean energy of the middle 80% of its filled states, over all its element's atoms, and its marks are the means around their 10% and 90% points. Its count includes its share of the bonds, so a formally empty shell has one too.", "Energies are from the Fermi level, and states are counted down to −12 eV, or −17 for Sc 3d, Sn 5s and Sn 5p. A shell may have gaps between its marks, so its centre is a mean and needn't be a level. Weight in a distant band can pull a mark far out, and the centre too.", "Densities of states are of both spins, and are converged to about 5%, except beside narrow peaks and in dips. Those at the Fermi level are averaged over about 0.1 eV, so beside a steep edge they take in its tail.", "The rest of the states lies in shells that aren't named, such as most elements' outer s, or in no orbital, as between the atoms. Most metals' empty p shells aren't projected on, so their neighbours' counts and shares take in part of that weight.", "The d shell of Sc is wide enough to take in part of the neighbours' states, so its weight in the filled states and at the Fermi level can be too high.", "These states are calculated without spin–orbit coupling, which would split Sn 5p.", "The remaining notes are on the crystal's structure and ground state.", "r²SCAN can give a metal moments that are too large, or that the real one lacks, and can choose the wrong order."], "structure": {"cell": {"a": 10.898, "b": 4.382, "c": 10.277, "beta": 116.11}, "sites": [["Sc", "4i", 0.0016, 0, 0.1707], ["Sc", "4i", 0.1766, 0, 0.6085], ["Mn", "4i", 0.2896, 0, 0.1571], ["Sn", "4i", 0.3532, 0, 0.9259], ["Sn", "4i", 0.4581, 0, 0.6152]], "relaxed_in": "r²SCAN", "starting_structure": "a guess, made by putting other elements into a known structure and scaling its cell"}, "values": {"filled_shells": {"Sc 3d": {"electrons_per_atom": 1.9, "centre_eV": -1.75, "lower_mark_eV": -5.2, "upper_mark_eV": -0.4}, "Mn 3d": {"electrons_per_atom": 5.6, "centre_eV": -3.28, "lower_mark_eV": -4.3, "upper_mark_eV": -1.3}, "Sn 5s": {"electrons_per_atom": 1.4, "centre_eV": -8.1, "lower_mark_eV": -9.7, "upper_mark_eV": -4.4}, "Sn 5p": {"electrons_per_atom": 3.3, "centre_eV": -2.99, "lower_mark_eV": -5.7, "upper_mark_eV": -1.2}}, "states_at_the_fermi_level_per_eV_per_atom": 0.43, "mean_states_per_eV_per_atom_in_ranges_from_the_fermi_level": {"−1.5 to 0 eV": 0.52, "−0.3 to 0 eV": 0.22, "0 to 0.3 eV": 0.63, "0 to 1.5 eV": 0.97}, "shares_at_the_fermi_level_percent": {"Sc 3d": 64, "Mn 3d": 14, "Sn 5p": 12, "Sn 5s": 1, "the rest": 9}, "states_at_the_fermi_level_per_eV_per_atom_of_its_element": {"Sc 3d": 0.69, "Mn 3d": 0.3, "Sn 5s": 0.01, "Sn 5p": 0.13}}, "ground_state": {"method": "r²SCAN", "program": "our DFT code", "energy_above_hull_meV_per_atom": 60, "magnetic_order": "antiferromagnetic"}, "notes_on_the_results": {"notes": ["Within 1.5 eV of the Fermi level the density of states, per eV and atom and averaged over about 0.1 eV, is highest (1.26) at +0.90 eV. Within 1.5 eV of the Fermi level it is lowest (0.20) at −0.15 eV."]}, "run_times": {"this_property": ["Our DFT code, r²SCAN single point with density of states (10 atoms, 9×9×9 k-mesh, 17×17×17 k-mesh for the density of states, spin-polarised): 8.1 min on 16 vCPUs (AMD EPYC)."]}}